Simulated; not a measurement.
{"series": "Local modes of Cd_Ga–O_P in zinc-blende GaP, by charge", "what_changes": "the charge", "about": "These values are gathered from the members' own records, and the series may have further members that aren't given here. A pair of members is compared in the methods that have both. The methods disagree on it if two put it in opposite orders, each by more than any stated margin, and it's otherwise too close to tell if one is within that margin. Signs are counted likewise. A percentage is null where the mean size is within the margin. Agreement between methods doesn't show that they're right.", "quantities": [{"quantity": "the harmonic wavenumber of the highest local vibrational mode of the defect's light atoms and their neighbours, in cm⁻¹", "methods_and_checks": ["Plane-wave PAW DFT in VASP, by finite displacements, in cells of 64 to 224 sites. Each method relaxes the defect itself, on one fixed lattice. A mode counts as local only outside the host's phonon bands, so a defect with none may still vibrate faster than one whose mode lies in a gap between them. Another method's value is for the mode that is highest in r²SCAN, though it may not be that method's own highest. It's r²SCAN's value times their ratio, which may be from a smaller cell or fewer k-points. A small v is a vacancy. For modes of heavier atoms, r²SCAN passed a check against 45 measured lines in semiconductors, with none in an oxide. It found no mode for one. Its harmonic values of the rest were 2.0% off on average and 9% at worst, and its changes between defects in one host were 8% off, with the right sign in 269 of the 270 that were over 3%. HSE06 was about 2% off, and PBEsol and RPBE 3 to 4% too low."], "members": [{"member": "-2", "note": "In r²SCAN it lies 64% above the host's phonon bands. The light atom with the largest share is O (90%), which is nearest to Ga at 1.87 Å and Ga at 1.87 Å.", "r²SCAN": 651.0, "HSE06": 658.0, "PBEsol": 551.0, "RPBE": 567.0}, {"member": "0", "note": "In r²SCAN it lies in the gap between the host's phonon bands, from 255 to 329 cm⁻¹. The light atom with the largest share is O (77%), which is nearest to Ga at 2.07 Å and Ga at 2.07 Å.", "r²SCAN": 291.0, "HSE06": 303.0, "PBEsol": 276.0, "RPBE": 284.0}], "agreement": {"margin": 10.0, "all methods": {"on_each_member's_sign": {"agree": 2, "disagree": 0}, "on_each_pair's_order": {"agree": 1, "disagree": 0}}, "HSE06 against r²SCAN": {"on_each_member's_sign": {"agree": 2, "disagree": 0}, "on_each_pair's_order": {"agree": 1, "disagree": 0}, "mean_difference": 9.5, "mean_absolute_difference_as_percent_of_the_mean_size": 2.0, "mean_absolute_difference_in_changes_between_members_as_percent_of_their_mean_size": 1.4}, "PBEsol against r²SCAN": {"on_each_member's_sign": {"agree": 2, "disagree": 0}, "on_each_pair's_order": {"agree": 1, "disagree": 0}, "mean_difference": -57.5, "mean_absolute_difference_as_percent_of_the_mean_size": 12.2, "mean_absolute_difference_in_changes_between_members_as_percent_of_their_mean_size": 23.6}, "RPBE against r²SCAN": {"on_each_member's_sign": {"agree": 2, "disagree": 0}, "on_each_pair's_order": {"agree": 1, "disagree": 0}, "mean_difference": -45.5, "mean_absolute_difference_as_percent_of_the_mean_size": 9.7, "mean_absolute_difference_in_changes_between_members_as_percent_of_their_mean_size": 21.4}}}]}